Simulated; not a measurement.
{"material": "amorphous Ge₃₀Se₇₀", "family": "chalcogenide glasses", "design": {"Ge": 30, "As": 0, "Sb": 0, "Si": 0, "Ga": 0, "chalcogens": {"Se": 100}}, "nominal_atomic_percent": {"Ge": 30, "Se": 70.0}, "method": "One small cell of this glass, which a learned potential quenched from the melt. r²SCAN-D3 in the DFT code relaxed the atoms without spin, in a cell whose volume the potential had set, and HSE06 was run on the result. A gap lies between a cell's highest filled and lowest empty levels at Γ. The gap without tail states leaves about four orbitals per hundred atoms out of each band. The formation energy is from the elements' crystals, with no correction. The quench is many orders of magnitude faster than any real melt's, and the glass has no hydrogen or pores, so a deposited film may be denser or lighter. This composition may crystallise or unmix when it is really melted. In tests r²SCAN-D3 lowered the potential's resting cells by 20 to 75 meV/atom, so the potential's structures are approximate.", "check_against_measurements": "None of these values has been checked against measurements.", "atoms_in_the_cell": {"Ge": 24, "Se": 56}, "shows_crystalline_order": false, "formation_energy_ev_per_atom": -0.176, "r2scan_gap_ev": 1.637, "r2scan_gap_without_tail_states_ev": 1.933, "hse06_gap_ev": 2.242, "hse06_gap_without_tail_states_ev": 2.544, "relaxation": {"converged": true, "steps": 32, "energy_change_ev": -2.462, "largest_force_left_ev_per_angstrom": 0.051}, "structure_from_the_learned_potential": {"cubic_cell_side_angstrom": 13.798, "positions_angstrom": {"Ge": [[2.419, 9.724, 12.929], [12.754, 4.288, 4.821], [2.199, 13.487, 7.992], [2.002, 8.627, 4.373], [6.089, 13.308, 7.258], [9.629, 11.081, 11.003], [12.605, 9.531, 5.341], [1.048, 6.203, 2.606], [6.297, 2.848, 8.317], [5.388, 2.051, 5.035], [12.488, 9.337, 12.504], [11.105, 7.519, 5.188], [8.127, 7.916, 4.419], [11.392, 12.517, 5.437], [6.982, 10.624, 9.37], [0.26, 1.036, 5.239], [4.288, 7.915, 10.322], [4.516, 10.166, 1.932], [12.453, 5.901, 11.569], [12.506, 12.249, 8.508], [6.117, 3.683, 2.528], [10.848, 1.405, 3.543], [5.778, 5.319, 9.822], [0.43, 2.943, 11.719]], "Se": [[10.989, 4.093, 12.072], [9.982, 2.004, 1.398], [7.776, 1.104, 7.849], [2.529, 2.282, 12.607], [7.611, 10.196, 3.891], [12.716, 7.199, 13.541], [0.985, 3.264, 5.514], [12.302, 0.442, 6.916], [11.258, 12.772, 10.454], [2.056, 13.333, 5.613], [0.953, 11.705, 9.039], [3.905, 6.225, 8.702], [7.433, 4.935, 8.173], [0.344, 10.824, 13.383], [2.262, 5.431, 0.68], [0.941, 9.273, 6.393], [6.065, 6.92, 11.531], [9.152, 7.81, 6.539], [2.53, 6.3, 4.459], [0.377, 8.511, 2.618], [7.314, 11.29, 7.113], [4.002, 12.256, 0.876], [5.446, 3.086, 10.527], [6.6, 2.592, 0.469], [13.133, 0.896, 3.052], [0.684, 5.049, 10.691], [10.34, 10.215, 13.111], [13.548, 1.337, 10.123], [6.118, 6.023, 2.123], [7.429, 3.095, 4.429], [12.831, 4.968, 2.57], [3.79, 10.208, 4.204], [11.433, 7.166, 9.841], [4.412, 13.318, 8.955], [4.314, 2.838, 6.987], [4.027, 2.842, 3.271], [3.485, 8.376, 0.784], [6.889, 9.808, 1.691], [11.155, 10.754, 7.108], [9.926, 7.018, 3.147], [5.512, 13.494, 4.963], [12.716, 11.389, 3.848], [12.715, 9.123, 10.112], [12.558, 6.044, 6.372], [8.843, 9.214, 9.724], [6.084, 6.699, 4.384], [10.662, 3.2, 5.101], [1.915, 3.116, 0.911], [3.961, 11.49, 12.441], [7.529, 12.224, 11.037], [7.905, 0.901, 1.436], [12.566, 2.965, 13.403], [1.574, 1.895, 8.734], [9.501, 13.411, 4.388], [4.672, 10.024, 9.352], [2.106, 8.134, 11.222]]}}, "structure_relaxed_by_dft": {"cubic_cell_side_angstrom": 13.798, "positions_angstrom": {"Ge": [[2.732, 9.992, 13.274], [12.52, 3.888, 4.111], [1.908, 13.582, 7.526], [1.805, 8.136, 4.624], [5.85, 13.255, 7.488], [10.331, 11.75, 11.781], [12.361, 9.149, 5.535], [1.055, 5.983, 2.421], [5.58, 3.131, 8.222], [5.361, 1.762, 4.857], [12.686, 9.552, 12.822], [10.991, 7.058, 5.338], [8.01, 7.649, 4.932], [11.392, 12.083, 5.158], [7.774, 11.405, 10.044], [0.138, 0.583, 4.49], [4.934, 8.746, 10.558], [4.425, 9.856, 2.62], [12.658, 6.23, 11.257], [12.177, 13.255, 9.093], [6.402, 3.649, 2.674], [10.862, 0.618, 2.745], [5.642, 5.95, 9.482], [13.682, 2.872, 11.276]], "Se": [[10.774, 4.813, 11.123], [9.986, 0.548, 0.536], [7.015, 1.286, 8.451], [1.578, 1.744, 12.51], [7.521, 9.978, 4.657], [12.893, 7.265, 13.375], [0.816, 2.832, 4.441], [12.261, 0.308, 6.113], [12.322, 12.952, 11.569], [2.106, 13.259, 5.141], [0.559, 12.164, 8.763], [4.736, 7.851, 8.363], [7.149, 4.894, 7.998], [0.584, 10.844, 0.043], [2.416, 4.875, 0.775], [0.63, 8.632, 6.616], [6.305, 7.032, 11.484], [9.243, 7.409, 6.949], [2.284, 5.809, 4.45], [0.646, 8.342, 2.572], [7.562, 11.641, 7.715], [3.433, 11.97, 2.106], [4.29, 4.053, 9.986], [7.542, 3.199, 0.661], [13.117, 13.751, 2.328], [0.813, 4.995, 10.798], [10.727, 10.515, 13.793], [13.098, 1.958, 9.08], [6.041, 6.004, 2.516], [7.398, 2.948, 4.714], [12.633, 5.163, 2.166], [3.688, 9.56, 4.852], [12.111, 7.746, 9.546], [3.85, 12.668, 8.59], [3.979, 2.8, 6.508], [4.453, 2.25, 2.753], [3.85, 8.373, 0.843], [6.816, 9.854, 2.439], [10.95, 10.556, 6.883], [9.637, 6.863, 3.384], [5.706, 13.252, 5.125], [12.732, 10.696, 3.761], [13.036, 9.71, 10.454], [12.203, 5.156, 6.089], [9.646, 10.03, 10.247], [5.941, 6.463, 4.79], [10.511, 2.69, 3.863], [1.275, 2.761, 0.789], [4.022, 11.987, 13.635], [8.468, 13.198, 11.425], [7.733, 0.872, 1.005], [11.647, 3.107, 12.469], [1.491, 2.091, 8.127], [9.524, 12.846, 3.931], [5.708, 10.907, 11.07], [2.647, 8.948, 11.155]]}}, "run_times": ["a learned potential's quench at 0.5 K/ps in LAMMPS, 4 melts to a run, 4 runs (400 atoms): 4,397 to 7,446 s each on 4 vCPUs (AMD EPYC).", "a learned potential's quench of 6 small cells in LAMMPS (80 atoms): 200 s on 4 vCPUs (AMD EPYC).", "r²SCAN-D3 relaxation, 6 runs (80 atoms): 213 to 434 s each on 16 vCPUs (Intel Xeon).", "r²SCAN-D3 single point, 6 runs (80 atoms): 15 to 39 s each on 16 vCPUs (Intel Xeon).", "HSE06 single point, 6 runs (80 atoms): 63 to 118 s each on 16 vCPUs (Intel Xeon)."]}